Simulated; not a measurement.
{"material": "R-3m RbSmSe₂(10-14) on P6₃/mmc MoTe₂(0001)", "family": "junctions of semiconductors and insulators", "design": {"substrate": "MoTe2", "film": "RbSmSe2", "fit": 1}, "method": "One abrupt interface between two stoichiometric slabs in vacuum, at 0 K, with the film strained to the substrate. Indices are on the axes of each space group's standard setting. Each crystal was relaxed beforehand in r²SCAN+rVV10 in VASP. The learned potential PET-MAD ranked its faces and endings, and with D3 chose the arrangement, and but for magnetic metals and some other magnets set the film's thinning and inner displacements and each slab's far face, which DFT holds as they are. r²SCAN+rVV10 in our DFT code (PAW, 480 eV, dipole correction) relaxed up to 6 Å on each side of the interface, and the same atoms of each slab alone, for up to three pairs of endings. The values are those of the pair with the highest work of separation less the cost of its two cuts, which is the potential's less what the bare slabs gain in DFT. Band edges are those of the unstrained bulk crystals in HSE06, plus any spin–orbit shift from r²SCAN in VASP, lined up by the atoms' potentials in each slab's middle, and followed to the interface along any field there.", "check_against_measurements": {"summary": "The valence offsets were compared with published measurements on 103 pairs, whatever face was measured, and the conduction offsets on 40, many of them derived from measured gaps. They were 0.91 and 0.93 eV off (root mean square). Half of the valence offsets were within 0.38 eV, but 19 missed by over 1 eV, and the worst by 3.9 eV. Sorted afterwards, those with a face that is said to be made neutral by a partly filled plane, or with a warning of a field, did no better than predicting no change, and those with a gap of over 6 eV were about 1.2 eV off. The work and the dipole are unchecked. About a fifth of the library was added after this comparison: most of its magnets, ordered alloys and semimetals, every crystal of over 24 atoms, and those with Pr, Nd or a noble gas.", "properties": {"valence offset": {"bar": "missed, with a mean error in a change of 0.92 eV, against a bar of 0.35 and 1.76 for predicting no change", "least_change_taken_as_resolved": "0.95 eV"}, "conduction offset": {"bar": "missed, with a mean error in a change of 0.70 eV, against a bar of 0.35 and 1.42 for predicting no change", "least_change_taken_as_resolved": "0.95 eV"}}}, "known_limit": "Where our DFT code holds a lanthanide's 4f shell in the core, it uses pslibrary's PAW files with an added f projector. That projector was set by agreement with VASP, so a repeat in VASP isn't wholly independent.", "warnings": ["The 4f electrons of Sm are held in the core, as for a trivalent atom, by pslibrary's PAW files with an added f projector that was set by agreement with VASP.", "Nothing tests how far the two crystals would react in time, or whether this interface could be grown. Other faces, endings or oxygen contents can give very different values."], "substrate": {"formula": "MoTe2", "space_group": "P6_3/mmc", "lattice_lengths_A": [3.546, 3.546, 14.239], "face": "(0001)", "cells_in_the_ending": 1, "outer_planes_before_relaxing": "Te, Mo at 1.8 Å", "on_the_relaxed_bare_face": "each element's outermost atom lies at a depth of 0.0 Å for Te and 1.8 Å for Mo", "hse06_gap_eV": 1.21, "r2scan_rvv10_gap_without_spin_orbit_coupling_eV": 0.9, "spin_orbit_coupling_included": true, "bare_ionisation_energy_eV": 5.14, "bare_electron_affinity_eV": 3.93}, "film": {"formula": "RbSmSe2", "space_group": "R-3m", "lattice_lengths_A": [4.289, 4.289, 23.726], "face": "(10-14)", "cells_in_the_ending": 1, "outer_planes_before_relaxing": "RbSmSe, Se at 0.4 Å", "on_the_relaxed_bare_face": "each element's outermost atom lies at a depth of 0.0 Å for Rb, 0.0 Å for Se and 0.5 Å for Sm", "note": "The lattice lengths are the unstrained crystal's, and the bare levels the strained film's.", "hse06_gap_eV": 2.51, "r2scan_rvv10_gap_without_spin_orbit_coupling_eV": 2.19, "spin_orbit_coupling_included": true, "bare_ionisation_energy_eV": 4.89, "bare_electron_affinity_eV": 2.38}, "fit": "3 cells of RbSmSe₂(10-14) on 11 of MoTe₂(0001), with [20-2-1] along [5-4-10], in 119.8 Å² and 204 atoms; the film is strained by +2.6% and −2.8% in the plane and +0.3% along its normal", "values": {"valence_offset_eV": -0.02, "conduction_offset_eV": 1.29, "work_of_separation_J_per_m2": 0.32, "shortest_distance_across_A": 3.71, "interface_dipole_eV": -0.27, "alignment": "between types I and II, as the two valence edges are nearly level"}, "standard_errors": {}, "definitions": {"valence_offset_eV": "The film's valence edge less the substrate's.", "conduction_offset_eV": "The film's conduction edge less the substrate's.", "work_of_separation_J_per_m2": "The energy to part the interface into two relaxed slabs, with the film still strained.", "shortest_distance_across_A": "The shortest distance between an atom of the substrate and one of the film.", "interface_dipole_eV": "How far joining raises the film's levels against the substrate's, from where a common vacuum level puts them."}, "search": ["the learned potential PET-MAD, with D3's dispersion, relaxed 32 placings, and has a work of separation of 0.39 J/m² for this one", "MoTe₂ ends, before relaxing and in one cell of its face, in Te, Mo at 1.8 Å", "RbSmSe₂ ends, before relaxing and in one cell of its face, in RbSmSe, Se at 0.4 Å", "the potential has no spin, and was given Y in place of Sm"], "other_endings": [], "bonding": "shortest distance across 3.71 Å (Rb–Te, the film's atom first); contacts within 1.17 times their covalent radii and 0.7 Å of both atoms' shortest: Rb–Te 5.8 per nm² at 3.71–4.14 Å", "structure": {"cell_A": [[-1.773, 9.212, 0.0], [-12.41, -3.071, 0.0], [0.0, 0.0, 57.6]], "symbols": "Te Mo Te Te Mo Te Te Mo Te Te Mo Te Te Mo Te Te Mo Te Te Mo Te Te Mo Te Te Mo Te Te Mo Te Te Mo Te Te Mo Te Te Mo Te Te Mo Te Te Mo Te Te Mo Te Te Mo Te Te Mo Te Te Mo Te Te Mo Te Te Mo Te Te Mo Te Te Mo Te Te Mo Te Te Mo Te Te Mo Te Te Mo Te Te Mo Te Te Mo Te Te Mo Te Te Mo Te Te Mo Te Te Mo Te Te Mo Te Te Mo Te Te Mo Te Te Mo Te Te Mo Te Te Mo Te Te Mo Te Te Mo Te Te Mo Te Te Mo Te Te Mo Te Se Rb Sm Se Se Rb Sm Se Se Rb Sm Se Se Rb Sm Se Se Rb Sm Se Se Rb Sm Se Se Rb Sm Se Se Rb Sm Se Se Rb Sm Se Se Rb Sm Se Se Rb Sm Se Se Rb Sm Se Se Rb Sm Se Se Rb Sm Se Se Rb Sm Se Se Rb Sm Se Se Rb Sm Se Se Rb Sm Se", "substrate_atoms": 132, "positions_from_the_learned_potential_A": [[-8.87, 1.02, 6.73], [-10.64, 2.05, 8.52], [-8.87, 1.02, 10.32], [-10.64, 2.05, 13.79], [-8.86, 1.02, 15.59], [-10.64, 2.05, 17.39], [-8.86, 1.02, 20.91], [-10.64, 2.05, 22.71], [-8.86, 1.02, 24.5], [-10.65, 2.06, 28.02], [-8.88, 1.02, 29.8], [-10.65, 2.06, 31.58], [-10.64, 4.09, 6.73], [-12.42, 5.12, 8.52], [-10.64, 4.09, 10.32], [-12.41, 5.12, 13.79], [-10.64, 4.09, 15.59], [-12.41, 5.12, 17.39], [-10.64, 4.09, 20.91], [-12.41, 5.12, 22.71], [-10.64, 4.09, 24.5], [-12.43, 5.14, 28.01], [-10.66, 4.12, 29.8], [-12.46, 5.12, 31.59], [-5.32, 1.02, 6.73], [-7.1, 2.05, 8.52], [-5.32, 1.02, 10.32], [-7.09, 2.05, 13.79], [-5.32, 1.02, 15.59], [-7.09, 2.05, 17.39], [-5.32, 1.02, 20.91], [-7.09, 2.05, 22.71], [-5.32, 1.02, 24.5], [-7.12, 2.05, 27.99], [-5.33, 1.03, 29.77], [-7.09, 2.06, 31.56], [-7.1, 4.09, 6.73], [-8.87, 5.12, 8.52], [-7.1, 4.09, 10.32], [-8.86, 5.12, 13.79], [-7.09, 4.09, 15.59], [-8.86, 5.12, 17.39], [-7.09, 4.09, 20.91], [-8.86, 5.12, 22.71], [-7.09, 4.09, 24.5], [-8.9, 5.13, 27.99], [-7.11, 4.11, 29.77], [-8.87, 5.13, 31.58], [-8.87, 7.17, 6.73], [-8.87, -1.02, 8.52], [-8.87, 7.16, 10.32], [-8.86, -1.02, 13.79], [-8.86, 7.17, 15.59], [-8.86, -1.02, 17.39], [-8.86, 7.17, 20.91], [-8.86, -1.02, 22.71], [-8.86, 7.17, 24.5], [-8.88, -1.02, 28.01], [-8.87, 7.17, 29.79], [-8.86, -1.03, 31.6], [-1.78, 1.02, 6.73], [-3.55, 2.05, 8.52], [-1.78, 1.02, 10.32], [-3.55, 2.05, 13.79], [-1.77, 1.02, 15.59], [-3.55, 2.05, 17.39], [-1.77, 1.02, 20.91], [-3.55, 2.05, 22.71], [-1.77, 1.02, 24.5], [-3.56, 2.05, 27.97], [-1.79, 1.04, 29.78], [-3.56, 2.05, 31.56], [-3.55, 4.09, 6.73], [-5.33, 5.12, 8.52], [-3.55, 4.09, 10.32], [-5.32, 5.12, 13.79], [-3.55, 4.09, 15.59], [-5.32, 5.12, 17.39], [-3.55, 4.09, 20.91], [-5.32, 5.12, 22.71], [-3.55, 4.09, 24.5], [-5.34, 5.13, 27.97], [-3.56, 4.1, 29.76], [-5.34, 5.13, 31.54], [-5.32, 7.17, 6.73], [-5.33, -1.02, 8.52], [-5.32, 7.16, 10.32], [-5.32, -1.02, 13.79], [-5.32, 7.17, 15.59], [-5.32, -1.02, 17.39], [-5.32, 7.17, 20.91], [-5.32, -1.02, 22.71], [-5.32, 7.17, 24.5], [-5.34, -1.02, 27.98], [-5.34, 7.18, 29.77], [-5.33, -1.01, 31.58], [-10.64, -2.05, 6.73], [-12.42, -1.02, 8.52], [-10.64, -2.05, 10.32], [-12.41, -1.02, 13.79], [-10.64, -2.05, 15.59], [-12.41, -1.02, 17.39], [-10.64, -2.05, 20.91], [-12.41, -1.02, 22.71], [-10.64, -2.05, 24.5], [-12.41, -1.01, 28.0], [-10.65, -2.04, 29.81], [-12.44, -1.02, 31.59], [-12.42, 1.02, 6.73], [-1.78, 5.12, 8.52], [-12.42, 1.02, 10.32], [-1.77, 5.12, 13.79], [-12.41, 1.02, 15.59], [-1.77, 5.12, 17.39], [-12.41, 1.02, 20.91], [-1.77, 5.12, 22.71], [-12.41, 1.02, 24.5], [-1.78, 5.13, 27.99], [-12.43, 1.03, 29.8], [-1.81, 5.13, 31.56], [-1.78, 7.17, 6.73], [-3.55, 8.19, 8.52], [-1.78, 7.16, 10.32], [-3.55, 8.19, 13.79], [-1.77, 7.17, 15.59], [-3.55, 8.19, 17.39], [-1.77, 7.17, 20.91], [-3.55, 8.19, 22.71], [-1.77, 7.17, 24.5], [-3.56, 8.21, 27.98], [-1.81, 7.18, 29.79], [-3.59, 8.22, 31.57], [-8.17, 0.38, 50.87], [-10.69, 2.66, 50.87], [-9.82, -1.89, 50.4], [-13.23, 4.86, 50.44], [-9.83, -1.98, 47.65], [-12.35, 0.24, 47.58], [-13.23, 4.78, 47.56], [-10.74, 3.4, 47.35], [-9.1, 5.92, 44.66], [-9.88, -1.17, 44.46], [-10.77, 3.43, 44.46], [-12.44, 0.95, 44.25], [-10.79, 3.46, 41.51], [-13.35, 5.58, 41.3], [-12.46, 0.98, 41.3], [-10.0, -0.49, 41.09], [-8.36, 2.04, 38.42], [-10.89, 4.18, 38.18], [-10.0, -0.37, 38.19], [-11.63, -2.81, 38.09], [-10.01, -0.43, 35.35], [-12.53, 1.73, 34.87], [-13.39, 6.31, 35.32], [-10.89, 5.07, 34.97], [-4.03, 1.41, 50.87], [-6.56, 3.69, 50.87], [-5.69, -0.86, 50.4], [-9.1, 5.89, 50.44], [-5.69, -0.95, 47.65], [-8.22, 1.26, 47.58], [-9.09, 5.8, 47.56], [-6.6, 4.43, 47.35], [-4.96, 6.95, 44.66], [-5.75, -0.15, 44.46], [-6.63, 4.46, 44.46], [-8.3, 1.97, 44.25], [-6.65, 4.49, 41.51], [-9.21, 6.61, 41.3], [-8.32, 2.0, 41.3], [-5.86, 0.53, 41.09], [-4.22, 3.06, 38.42], [-6.75, 5.21, 38.16], [-5.87, 0.66, 38.18], [-7.5, -1.78, 38.08], [-5.85, 0.6, 35.33], [-8.41, 2.77, 34.9], [-7.49, -1.84, 35.31], [-6.79, 6.09, 34.92], [-12.3, -0.64, 50.87], [-2.42, 4.71, 50.87], [-1.55, 0.16, 50.4], [-4.96, 6.91, 50.44], [-1.55, 0.07, 47.65], [-4.08, 2.29, 47.58], [-4.95, 6.82, 47.56], [-2.47, 5.45, 47.35], [-13.23, 4.9, 44.66], [-1.61, 0.87, 44.46], [-2.49, 5.48, 44.46], [-4.17, 2.99, 44.25], [-2.52, 5.51, 41.51], [-5.08, 7.63, 41.3], [-4.19, 3.02, 41.3], [-1.72, 1.56, 41.09], [-12.5, 1.01, 38.42], [-2.62, 6.23, 38.21], [-1.73, 1.67, 38.18], [-3.36, -0.77, 38.08], [-1.72, 1.59, 35.33], [-4.22, 3.81, 34.85], [-5.11, 8.36, 35.31], [-2.61, 7.07, 35.0]], "relaxed_positions_A": [[-8.87, 1.02, 6.73], [-10.64, 2.05, 8.52], [-8.87, 1.02, 10.32], [-10.64, 2.05, 13.79], [-8.86, 1.02, 15.59], [-10.64, 2.05, 17.39], [-8.86, 1.02, 20.91], [-10.64, 2.05, 22.71], [-8.86, 1.02, 24.5], [-10.65, 2.06, 28.02], [-8.87, 1.03, 29.8], [-10.64, 2.06, 31.6], [-10.64, 4.09, 6.73], [-12.42, 5.12, 8.52], [-10.64, 4.09, 10.32], [-12.41, 5.12, 13.79], [-10.64, 4.09, 15.59], [-12.41, 5.12, 17.39], [-10.64, 4.09, 20.91], [-12.41, 5.12, 22.71], [-10.64, 4.09, 24.5], [-12.43, 5.13, 28.02], [-10.66, 4.11, 29.82], [-12.46, 5.13, 31.61], [-5.32, 1.02, 6.73], [-7.1, 2.05, 8.52], [-5.32, 1.02, 10.32], [-7.09, 2.05, 13.79], [-5.32, 1.02, 15.59], [-7.09, 2.05, 17.39], [-5.32, 1.02, 20.91], [-7.09, 2.05, 22.71], [-5.32, 1.02, 24.5], [-7.12, 2.05, 27.99], [-5.33, 1.03, 29.77], [-7.08, 2.06, 31.56], [-7.1, 4.09, 6.73], [-8.87, 5.12, 8.52], [-7.1, 4.09, 10.32], [-8.86, 5.12, 13.79], [-7.09, 4.09, 15.59], [-8.86, 5.12, 17.39], [-7.09, 4.09, 20.91], [-8.86, 5.12, 22.71], [-7.09, 4.09, 24.5], [-8.9, 5.12, 28.0], [-7.11, 4.11, 29.77], [-8.87, 5.12, 31.59], [-8.87, 7.17, 6.73], [-8.87, -1.02, 8.52], [-8.87, 7.16, 10.32], [-8.86, -1.02, 13.79], [-8.86, 7.17, 15.59], [-8.86, -1.02, 17.39], [-8.86, 7.17, 20.91], [-8.86, -1.02, 22.71], [-8.86, 7.17, 24.5], [-8.88, -1.02, 28.01], [-8.87, 7.16, 29.79], [-8.85, -1.03, 31.6], [-1.78, 1.02, 6.73], [-3.55, 2.05, 8.52], [-1.78, 1.02, 10.32], [-3.55, 2.05, 13.79], [-1.77, 1.02, 15.59], [-3.55, 2.05, 17.39], [-1.77, 1.02, 20.91], [-3.55, 2.05, 22.71], [-1.77, 1.02, 24.5], [-3.55, 2.05, 27.97], [-1.79, 1.04, 29.78], [-3.57, 2.06, 31.56], [-3.55, 4.09, 6.73], [-5.33, 5.12, 8.52], [-3.55, 4.09, 10.32], [-5.32, 5.12, 13.79], [-3.55, 4.09, 15.59], [-5.32, 5.12, 17.39], [-3.55, 4.09, 20.91], [-5.32, 5.12, 22.71], [-3.55, 4.09, 24.5], [-5.33, 5.13, 27.97], [-3.56, 4.09, 29.76], [-5.33, 5.12, 31.55], [-5.32, 7.17, 6.73], [-5.33, -1.02, 8.52], [-5.32, 7.16, 10.32], [-5.32, -1.02, 13.79], [-5.32, 7.17, 15.59], [-5.32, -1.02, 17.39], [-5.32, 7.17, 20.91], [-5.32, -1.02, 22.71], [-5.32, 7.17, 24.5], [-5.34, -1.02, 27.98], [-5.34, 7.17, 29.77], [-5.32, -1.01, 31.57], [-10.64, -2.05, 6.73], [-12.42, -1.02, 8.52], [-10.64, -2.05, 10.32], [-12.41, -1.02, 13.79], [-10.64, -2.05, 15.59], [-12.41, -1.02, 17.39], [-10.64, -2.05, 20.91], [-12.41, -1.02, 22.71], [-10.64, -2.05, 24.5], [-12.41, -1.01, 28.0], [-10.65, -2.04, 29.81], [-12.43, -1.02, 31.6], [-12.42, 1.02, 6.73], [-1.78, 5.12, 8.52], [-12.42, 1.02, 10.32], [-1.77, 5.12, 13.79], [-12.41, 1.02, 15.59], [-1.77, 5.12, 17.39], [-12.41, 1.02, 20.91], [-1.77, 5.12, 22.71], [-12.41, 1.02, 24.5], [-1.77, 5.13, 28.0], [-12.42, 1.03, 29.8], [-1.81, 5.12, 31.57], [-1.78, 7.17, 6.73], [-3.55, 8.19, 8.52], [-1.78, 7.16, 10.32], [-3.55, 8.19, 13.79], [-1.77, 7.17, 15.59], [-3.55, 8.19, 17.39], [-1.77, 7.17, 20.91], [-3.55, 8.19, 22.71], [-1.77, 7.17, 24.5], [-3.56, 8.2, 27.99], [-1.81, 7.18, 29.8], [-3.59, 8.22, 31.58], [-8.18, 0.45, 50.95], [-10.7, 2.73, 50.95], [-9.84, -1.82, 50.48], [-13.25, 4.93, 50.52], [-9.84, -1.91, 47.73], [-12.37, 0.31, 47.66], [-13.24, 4.84, 47.64], [-10.75, 3.47, 47.43], [-9.11, 5.99, 44.74], [-9.89, -1.1, 44.54], [-10.78, 3.5, 44.54], [-12.45, 1.01, 44.33], [-10.8, 3.53, 41.59], [-13.36, 5.65, 41.38], [-12.47, 1.04, 41.38], [-10.01, -0.42, 41.17], [-8.37, 2.11, 38.43], [-10.9, 4.2, 38.25], [-10.01, -0.34, 38.23], [-11.63, -2.84, 38.12], [-10.02, -0.42, 35.33], [-12.52, 1.7, 34.93], [-13.39, 6.28, 35.31], [-10.87, 4.98, 34.97], [-4.04, 1.48, 50.95], [-6.57, 3.75, 50.95], [-5.7, -0.79, 50.48], [-9.11, 5.95, 50.52], [-5.7, -0.88, 47.73], [-8.23, 1.33, 47.66], [-9.1, 5.87, 47.64], [-6.62, 4.5, 47.43], [-4.97, 7.01, 44.74], [-5.76, -0.08, 44.54], [-6.64, 4.53, 44.54], [-8.32, 2.04, 44.33], [-6.67, 4.56, 41.59], [-9.22, 6.67, 41.38], [-8.34, 2.07, 41.38], [-5.87, 0.6, 41.17], [-4.23, 3.13, 38.43], [-6.76, 5.23, 38.22], [-5.87, 0.69, 38.22], [-7.48, -1.81, 38.11], [-5.85, 0.62, 35.3], [-8.41, 2.75, 34.96], [-7.49, -1.86, 35.3], [-6.77, 6.01, 34.9], [-12.32, -0.57, 50.95], [-2.43, 4.78, 50.95], [-1.56, 0.23, 50.48], [-4.97, 6.98, 50.52], [-1.57, 0.14, 47.73], [-4.09, 2.36, 47.66], [-4.97, 6.89, 47.64], [-2.48, 5.52, 47.43], [-13.24, 4.97, 44.74], [-1.62, 0.94, 44.54], [-2.51, 5.55, 44.54], [-4.18, 3.06, 44.33], [-2.53, 5.58, 41.59], [-5.09, 7.7, 41.38], [-4.2, 3.09, 41.38], [-1.74, 1.63, 41.17], [-12.51, 1.08, 38.43], [-2.62, 6.25, 38.26], [-1.73, 1.71, 38.22], [-3.35, -0.79, 38.11], [-1.72, 1.61, 35.3], [-4.24, 3.78, 34.92], [-5.11, 8.34, 35.29], [-2.6, 7.0, 34.98]], "largest_force_eV_per_A": 0.056}, "run_times": ["structure search with the learned potential PET-MAD and D3 (204 atoms): 193 s on 16 vCPUs (AMD EPYC).", "r²SCAN+rVV10 potentials and edges of a bulk crystal in our DFT code, 2 runs (4 to 6 atoms): 4 to 5 s each on 16 vCPUs (AMD EPYC).", "HSE06 band edges of a bulk crystal in our DFT code (6 atoms): 31 s on 16 vCPUs (Intel Xeon).", "HSE06 band edges of a bulk crystal in our DFT code (4 atoms): 21 s on 16 vCPUs (AMD EPYC).", "r²SCAN+rVV10 relaxation of a slab in our DFT code, 3 runs (72 to 204 atoms): 112 to 1,179 s each on 16 vCPUs (AMD EPYC, Intel Xeon).", "r²SCAN+rVV10 single point of a slab in our DFT code, 3 runs (72 to 204 atoms): 35 to 584 s each on 16 vCPUs (AMD EPYC)."]}